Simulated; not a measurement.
{"series": "Adsorption of SiMe3(NHSiMe3) on hydroxylated HfO₂", "what_changes": "its form and face", "about": "These values are gathered from the members' own records, and the series may have further members that aren't given here. A pair of members is compared in the methods that have both. The methods disagree on it if two put it in opposite orders, each by more than any stated margin, and it's otherwise too close to tell if one is within that margin. Signs are counted likewise. A percentage is null where the mean size is within the margin. Agreement between methods doesn't show that they're right.", "quantities": [{"quantity": "adsorption energy, in eV", "methods_and_checks": ["Plane-wave PAW DFT, with one adsorbate in a periodic slab's cell. A learned potential proposed the poses, r²SCAN+rVV10 relaxed the best, and the other functionals took its lowest structure, which they relaxed again on metals and left as it was elsewhere, so another form may be lower in them. Each value is for the lowest structure found in which the adsorbate stays whole, counted from the clean slab and the free adsorbate, and is negative for binding. A member that reacted in every start, or in effect in its lowest structure, is missing. Reactions weren't searched for and no barrier was calculated, so a member with no remark on a lower product may be only metastable too. Members can also differ in their cell, as each one's coverage shows, and unlike surfaces in their slab's thickness and in how fully they're ended."], "members": [{"member": "hydroxylated monoclinic HfO₂(-111), with 2.3 terminal OH and 2.3 bridging OH per nm²", "note": "0.8 per nm²; N bonded to the surface's Hf at 2.46 Å, hydrogen-bonded; its class is unchecked against measurements", "r²SCAN+rVV10": -1.34, "rev-vdW-DF2": -1.0, "RPBE-D3": -1.08, "HSE06-D3": -1.49, "ωB97M-V": -1.47}, {"member": "hydroxylated monoclinic HfO₂(001), with 7.6 bridging OH per nm²", "note": "0.9 per nm²; H partly bonded to the surface's Hf at 2.75 Å, hydrogen-bonded; its class is unchecked against measurements", "r²SCAN+rVV10": -1.03, "rev-vdW-DF2": -0.85, "RPBE-D3": -1.01, "HSE06-D3": -1.24, "ωB97M-V": -1.08}, {"member": "amorphous HfO₂ with 6.7 OH per nm²", "note": "0.8 per nm²; hydrogen-bonded, reaching below the outermost atoms; its class is unchecked against measurements", "r²SCAN+rVV10": -1.11, "rev-vdW-DF2": -0.93, "RPBE-D3": -1.19, "HSE06-D3": -1.33, "ωB97M-V": -1.14}], "agreement": {"margin": 0.05, "all methods": {"on_each_member's_sign": {"agree": 3, "disagree": 0}, "on_each_pair's_order": {"agree": 2, "disagree": 1}}, "rev-vdW-DF2 against r²SCAN+rVV10": {"on_each_member's_sign": {"agree": 3, "disagree": 0}, "on_each_pair's_order": {"agree": 3, "disagree": 0}, "mean_difference": 0.233, "mean_absolute_difference_as_percent_of_the_mean_size": 20.1, "mean_absolute_difference_in_changes_between_members_as_percent_of_their_mean_size": 51.6}, "RPBE-D3 against r²SCAN+rVV10": {"on_each_member's_sign": {"agree": 3, "disagree": 0}, "on_each_pair's_order": {"agree": 2, "disagree": 1}, "mean_difference": 0.0667, "mean_absolute_difference_as_percent_of_the_mean_size": 10.3, "mean_absolute_difference_in_changes_between_members_as_percent_of_their_mean_size": 109.7}, "HSE06-D3 against r²SCAN+rVV10": {"on_each_member's_sign": {"agree": 3, "disagree": 0}, "on_each_pair's_order": {"agree": 3, "disagree": 0}, "mean_difference": -0.193, "mean_absolute_difference_as_percent_of_the_mean_size": 16.7, "mean_absolute_difference_in_changes_between_members_as_percent_of_their_mean_size": 22.6}, "ωB97M-V against r²SCAN+rVV10": {"on_each_member's_sign": {"agree": 3, "disagree": 0}, "on_each_pair's_order": {"agree": 3, "disagree": 0}, "mean_difference": -0.07, "mean_absolute_difference_as_percent_of_the_mean_size": 6.0, "mean_absolute_difference_in_changes_between_members_as_percent_of_their_mean_size": 32.3}}}]}